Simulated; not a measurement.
{"title": "Ordered monolayers of R–OH (R = dodecyl) on bare AlN(10-10)", "method": "Plane-wave PAW DFT in VASP 6.6.1, at 0 K with no vibrations. rev-vdW-DF2 relaxed the structures, and r²SCAN+rVV10, optB88-vdW and BEEF-vdW are single points on those. The three vdW-DFs use VASP's recommended PAW datasets at 500 eV, and r²SCAN+rVV10 harder ones at 600 eV. The single points have real-space projectors, a dipole correction and on a metal a finer mesh of k-points than the relaxations. Smearing is Gaussian, of 0.15 eV on a metal and otherwise 0.03, and energies are extrapolated to none. At each density, rigid molecules with extended chains were packed from random starts, the learned potential PET-MAD-S with D3 relaxed and varied the best of those, and DFT relaxed the lowest few. The free molecule is the lowest of up to four conformers, with its chain extended. A second search on the potential began from the lowest arrangements of the heads and their protons that it had found with ethyl tails.", "known_errors": "This kind of calculation missed our marks against measured monolayers, each of which was compared at its measured density, or else at the one with the lowest energy per molecule. For 33 layers the change of work function was off by 0.5 to 0.6 eV (69 to 87%, by the functional), mostly too negative, which is about as poor as guessing one value. Only 8 of those were measured from a clean face, and there rev-vdW-DF2 was off by 0.4 eV (56%). The tilts of 22 were off by 23° (109%), mostly too large. The thicknesses of 13 were off by 18%, and the densities of 18 by 19%, both mostly too small. The energies are unchecked. A second, harder search of 55 random layers found a packing over 0.1 eV lower for 3 of them, by up to 0.3 eV (16%). It moved their changes of work function, which depend strongly on the packing, by about 0.14 eV (12%) on average, and by up to 1.6 eV. Finer k-points moved 16 layers' energies by at most 0.02 eV (0.3% on average). The layer is a perfect crystal with at most three molecules in its cell, on a flat face. So small a cell can space the heads unevenly, which overstates a layer's crowding. A real layer has disordered chains, domains and pinholes, and may rebuild the face, as thiolates do on Cu, Ag and Au by binding adatoms. The search started from the stated form of the head, with acidic protons free to move, so another form may be lower. No barrier to forming the layer, or to its falling apart, was calculated. The energies leave out the entropy that a gas loses on binding, and any solvent, so they don't by themselves say which density forms. ", "face": {"name": "bare AlN(10-10)", "made": "The slab was cut from the bulk crystal, with 4 bilayers and a bare, relaxed back. The lowest 2 are held. It keeps the lattice constants of r²SCAN+rVV10, and was relaxed again in each layer's own cell."}, "molecule": {"formula": "C₁₂H₂₆O", "smiles": "OCCCCCCCCCCCC", "R": "dodecyl"}, "equation": "R–OH → RO* + H*", "notation": "* marks what is on the face, and a negative energy is downhill from the clean face and the gas. The H* is on one of the face's anions. A tilt is from the face's normal, and the thickness runs from the clean face's highest atom to each molecule's highest, both other than H, and is averaged over the cell's molecules. The change of work function is that of the vacuum level over the face, against that under the slab. It leaves out band bending.", "layers": [{"molecules_per_nm²": 4.32, "area_per_molecule_Å²": 23.2, "molecules_in_the_cell": 2, "k_points": "2×4", "energy_of_the_equation_per_molecule_eV": {"rev-vdW-DF2": -4.05, "r²SCAN+rVV10": -4.27, "optB88-vdW": -4.56, "BEEF-vdW": -3.62}, "energy_per_area_in_rev-vdW-DF2_eV_per_nm²": -17.5, "change_of_work_function_eV": {"rev-vdW-DF2": -0.19, "r²SCAN+rVV10": -0.11, "optB88-vdW": -0.18, "BEEF-vdW": -0.05}, "tilt_of_each_tail_degrees": [43, 43], "thickness_Å": 12.7, "gauche_bonds_within_the_cell's_tails": 0, "each_molecule's_bonds_to_the_face_Å": ["O–Al 1.74", "O–Al 1.75"], "packings_relaxed_with_the_potential": 446, "DFT's_other_packings_above_it_eV_per_molecule": [0.11, 0.12]}, {"molecules_per_nm²": 3.24, "area_per_molecule_Å²": 30.9, "molecules_in_the_cell": 1, "k_points": "3×4", "energy_of_the_equation_per_molecule_eV": {"rev-vdW-DF2": -4.07, "r²SCAN+rVV10": -4.24, "optB88-vdW": -4.54, "BEEF-vdW": -3.75}, "energy_per_area_in_rev-vdW-DF2_eV_per_nm²": -13.2, "change_of_work_function_eV": {"rev-vdW-DF2": -0.02, "r²SCAN+rVV10": 0.03, "optB88-vdW": -0.01, "BEEF-vdW": 0.09}, "tilt_of_each_tail_degrees": [55], "thickness_Å": 10.5, "gauche_bonds_within_the_cell's_tails": 0, "each_molecule's_bonds_to_the_face_Å": ["O–Al 1.76"], "packings_relaxed_with_the_potential": 223, "DFT's_other_packings_above_it_eV_per_molecule": [0.04, 0.12]}, {"molecules_per_nm²": 2.59, "area_per_molecule_Å²": 38.6, "molecules_in_the_cell": 2, "k_points": "2×2", "energy_of_the_equation_per_molecule_eV": {"rev-vdW-DF2": -4.04, "r²SCAN+rVV10": -4.26, "optB88-vdW": -4.52, "BEEF-vdW": -3.69}, "energy_per_area_in_rev-vdW-DF2_eV_per_nm²": -10.5, "change_of_work_function_eV": {"rev-vdW-DF2": -0.27, "r²SCAN+rVV10": -0.22, "optB88-vdW": -0.26, "BEEF-vdW": -0.16}, "tilt_of_each_tail_degrees": [64, 63], "thickness_Å": 8.4, "gauche_bonds_within_the_cell's_tails": 0, "each_molecule's_bonds_to_the_face_Å": ["O–Al 1.73", "O–Al 1.74"], "packings_relaxed_with_the_potential": 467, "DFT's_other_packings_above_it_eV_per_molecule": [0.05, 0.12]}], "between_the_densities": {"molecules_per_nm²_with_the_lowest_energy_per_molecule": {"rev-vdW-DF2": 3.24, "r²SCAN+rVV10": 4.32, "optB88-vdW": 4.32, "BEEF-vdW": 3.24}, "one_density_is_within_0.05_eV_of_the_lowest_in_every_method": true, "energy_of_each_added_molecule_eV": {"from 2.59 to 3.24 per nm²": {"rev-vdW-DF2": -4.2, "r²SCAN+rVV10": -4.2, "optB88-vdW": -4.6, "BEEF-vdW": -4.0}, "from 3.24 to 4.32 per nm²": {"rev-vdW-DF2": -4.0, "r²SCAN+rVV10": -4.3, "optB88-vdW": -4.6, "BEEF-vdW": -3.2}}, "note": "An added molecule's energy is a small difference between two layers, which magnifies their errors several times."}, "structure_of_one_layer": {"molecules_per_nm²": 4.32, "cell_Å": [[8.213, 4.386, 0.0], [-2.343, 4.386, 0.0], [0.0, 0.0, 42.0]], "atoms_Å": ["Al 4.04 2.31 1.20 held", "N 3.22 3.86 1.00 held", "Al 4.31 5.10 1.76 held", "N 3.42 6.78 1.84 held", "Al 5.47 2.94 3.68 held", "N 4.58 4.61 3.64 held", "Al 5.67 5.85 4.51 held", "N 4.78 7.53 4.53 held", "Al 6.84 3.66 6.35", "N 5.95 5.34 6.33", "Al -1.17 2.21 7.22", "N -2.06 3.88 7.24", "Al -2.38 4.37 9.07", "N -0.88 1.68 9.02", "Al 0.18 2.90 10.00", "N -0.68 4.58 9.91", "Al 6.78 3.77 1.20 held", "N 5.96 5.32 1.00 held", "Al -1.16 2.18 1.76 held", "N -2.06 3.85 1.84 held", "Al -0.01 0.02 3.68 held", "N -0.90 1.68 3.64 held", "Al 0.20 2.93 4.51 held", "N -0.70 4.60 4.53 held", "Al 1.37 0.74 6.35", "N 0.48 2.42 6.33", "Al 1.56 3.66 7.26", "N 0.67 5.34 7.26", "Al 0.38 5.87 9.05", "N 1.83 3.15 9.08", "Al 2.94 4.38 9.97", "N 2.05 6.05 9.90", "Al 1.31 0.85 1.20 held", "N 0.48 2.39 1.00 held", "Al 1.58 3.64 1.76 held", "N 0.68 5.31 1.84 held", "Al 2.73 1.48 3.68 held", "N 1.84 3.15 3.64 held", "Al 2.93 4.39 4.51 held", "N 2.04 6.07 4.53 held", "Al 4.10 2.20 6.35", "N 3.20 3.87 6.34", "Al 4.29 5.12 7.22", "N 3.39 6.80 7.24", "Al 3.17 7.34 9.07", "N 4.58 4.60 9.03", "Al 5.64 5.95 9.73", "N 4.79 7.51 9.90", "O -2.16 6.59 11.60", "C -1.69 7.03 12.88", "C -0.67 6.04 13.45", "C -0.08 6.51 14.78", "C 0.95 5.55 15.36", "C 1.64 6.10 16.62", "C 2.68 5.15 17.21", "C 3.36 5.70 18.46", "C 4.39 4.76 19.09", "C 5.05 5.33 20.34", "C 6.08 4.40 20.97", "C 6.76 4.99 22.21", "C 7.80 4.05 22.83", "H -2.56 7.11 13.57", "H -1.22 8.03 12.81", "H 0.15 5.93 12.71", "H -1.15 5.05 13.56", "H -0.89 6.68 15.52", "H 0.39 7.51 14.63", "H 0.47 4.58 15.59", "H 1.72 5.32 14.60", "H 0.88 6.33 17.38", "H 2.13 7.06 16.37", "H 3.45 4.91 16.45", "H 2.20 4.18 17.45", "H 3.85 6.66 18.22", "H 2.59 5.95 19.22", "H 3.90 3.79 19.33", "H 5.17 4.52 18.34", "H 4.27 5.57 21.09", "H 5.53 6.29 20.09", "H 6.86 4.14 20.22", "H 5.60 3.44 21.24", "H 7.25 5.95 21.93", "H 5.99 5.24 22.96", "H 7.33 3.11 23.16", "H 8.30 4.51 23.70", "H 8.58 3.79 22.10", "O 0.98 8.27 11.60", "C 1.88 8.92 12.46", "C 2.92 7.97 13.04", "C 3.74 8.60 14.16", "C 4.76 7.64 14.77", "C 5.46 8.21 16.01", "C 6.46 7.25 16.64", "C 7.11 7.81 17.90", "C 8.13 6.87 18.53", "C 8.79 7.44 19.79", "C 9.80 6.50 20.43", "C 10.42 7.05 21.72", "C 11.43 6.10 22.35", "H 1.33 9.42 13.28", "H 2.42 9.77 11.94", "H 3.59 7.63 12.23", "H 2.38 7.08 13.42", "H 3.06 8.96 14.96", "H 4.27 9.50 13.78", "H 4.25 6.70 15.05", "H 5.52 7.37 14.00", "H 4.69 8.49 16.76", "H 5.97 9.16 15.74", "H 7.24 6.99 15.90", "H 5.95 6.30 16.89", "H 7.60 8.78 17.67", "H 6.33 8.05 18.65", "H 7.64 5.91 18.78", "H 8.92 6.63 17.79", "H 8.00 7.68 20.53", "H 9.27 8.40 19.55", "H 10.61 6.28 19.70", "H 9.32 5.53 20.64", "H 10.91 8.02 21.50", "H 9.62 7.27 22.44", "H 10.96 5.14 22.63", "H 11.89 6.52 23.26", "H 12.25 5.86 21.64", "H -0.94 4.93 10.86", "H 1.87 6.42 10.85"]}, "run_times": ["rev-vdW-DF2 relaxation of a molecule in VASP, with the learned potential PET-MAD-S choosing the steps, 2 runs (39 atoms): 307 to 348 s each on 32 vCPUs (AMD EPYC).", "single points of a molecule in VASP, in rev-vdW-DF2, optB88-vdW, BEEF-vdW (39 atoms): 486 s on 32 vCPUs (AMD EPYC).", "single points of a molecule in VASP, in r²SCAN+rVV10 (39 atoms): 448 s on 32 vCPUs (AMD EPYC).", "search over packings with the learned potential PET-MAD-S and D3, 12 runs (66 to 158 atoms): 462 to 1,464 s each on 32 vCPUs (AMD EPYC, Intel Xeon).", "rev-vdW-DF2 relaxation in VASP, with the learned potential PET-MAD-S choosing the steps, 12 runs (71 to 158 atoms): 261 to 3,146 s each on 32 vCPUs (AMD EPYC, Intel Xeon).", "rev-vdW-DF2 relaxation in VASP, with the learned potential PET-MAD-S choosing the steps, 6 runs (32 to 48 atoms): 236 to 708 s each on 16 vCPUs (AMD EPYC, Intel Xeon).", "single points in VASP, in rev-vdW-DF2, optB88-vdW, BEEF-vdW, 4 runs (71 to 158 atoms): 347 to 1,272 s each on 32 vCPUs (AMD EPYC).", "single points in VASP, in r²SCAN+rVV10, 6 runs (32 to 158 atoms): 394 to 2,195 s each on 32 vCPUs (AMD EPYC, Intel Xeon).", "single points in VASP, in rev-vdW-DF2, with spin, 3 runs (71 to 158 atoms): 223 to 983 s each on 32 vCPUs (AMD EPYC, Intel Xeon).", "single points in VASP, in rev-vdW-DF2, optB88-vdW, BEEF-vdW, 2 runs (32 to 48 atoms): 623 to 674 s each on 16 vCPUs (AMD EPYC).", "search over packings with the learned potential PET-MAD-S and D3, 6 runs (41 to 71 atoms): 140 to 389 s each on 16 vCPUs (AMD EPYC)."]}